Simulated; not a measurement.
{"property": "segregation of a dopant, solute or vacancy to a planar fault", "host": "SiC", "host_structure": "4H", "fault": "single Shockley stacking fault (3,1) on (0 0 0 1)", "guest": "Te on a site of Si, neutral", "series": ["Guests on sites of Si at the single Shockley stacking fault (3,1) on (0 0 0 1) in 4H-SiC"], "definition": "A segregation energy is that of the cell with the guest at a site, less that with it at the reference, 13.5 Å from the fault's middle. A negative one means that the fault binds the guest. The fault's numbers are Zhdanov's, counted towards the Si face. The record is for this charge alone, which needn't be the stable one. The perfect crystal has two unlike sites, and the reference is the lower, which is cubic. Far from the fault the hexagonal one lies 0.010 eV higher in r²SCAN, and that much of such a site's energy isn't the fault's doing.", "method": "r²SCAN in VASP 6.6.1, with plane waves and PAW, in a fixed periodic cell of 288 sites, in which the faults lie 30 Å apart and the guest 10.7 Å from its images. The learned potential PET-MAD, which knows no charge, relaxed 24 starts, with the guest or its neighbours pushed off each site. r²SCAN relaxed every atom, from each ideal site, and from six pushes of the guest or a neighbour, shaken and without symmetry. It took the PAW files C, Si and Te_GW, and our own optimiser moved the atoms. Any Bader charges are critic2's, on VASP's grid, and any moments are within the PAW spheres. The plane waves had a cutoff of 500 eV, with Gaussian smearing of 0.01 eV, and energies are taken to zero width. The k-mesh was 2×2×1, shifted off Γ. Each final structure was run with and without spin, unless it had closed shells and a gap of over 0.4 eV, and the lower state kept. HSE06 and PBEsol repeated the main sites as single points on r²SCAN's structures, at 500 and 500 eV. The structures were scaled by 1.001 for PBEsol, which brings the pure host to that functional's own volume. HSE06 began from r²SCAN's spin, at the one k-point (¼, ¼, ¼) and with a coarser grid for the orbitals, and its energies add r²SCAN's change from those to its own mesh and grid. There is no spin–orbit coupling, and no vibration or temperature. Neighbours are listed out to 2.30 Å, or to 1.22 times the nearest one's distance if that is more. The clean fault's and the perfect crystal's values are from smaller cells, with their own meshes and cutoffs.", "known_errors": "No segregation energy has been checked against a measurement. Wider or longer cells moved ten guests' energies by 0.003 eV (3%) on average, and at most by 0.019. A search with about three times the starts, and harder shakes, changed one of 32 cases drawn at random by over 0.01 eV: an interstitial H, by 0.08. None of those guests had a lone pair. Any checks and tests that are quoted were made in another program, our DFT code, on like cells. On 33 cases in semiconductors, the two programs' segregation energies differed on average by 0.005 eV (2%) in r²SCAN and 0.004 (2%) in HSE06, and at most by 0.04 of 1.5 eV.", "doubts": ["Some of these results are doubtful; see the notes after them."], "sites": [{"height_ang": -0.95, "r2SCAN": {"without_the_guest": {"stacking": "cubic", "neighbours_ang": "3 C at 1.883, 1 C at 1.888"}, "neighbours_ang": "2 C at 2.082, 1 C at 2.094, 1 C at 2.237", "move_off_the_site_ang": 0.34, "bader_charge_e": 1.2, "gap_on_a_mesh_that_misses_the_band_edges_eV": 0.82}}, {"height_ang": 1.57, "segregation_energy_eV": {"r2SCAN": -0.116, "HSE06": -0.093, "PBEsol": -0.105}, "r2SCAN": {"without_the_guest": {"stacking": "hexagonal", "neighbours_ang": "3 C at 1.884, 1 C at 1.893"}, "neighbours_ang": "3 C at 2.085, 1 C at 2.270", "move_off_the_site_ang": 0.36, "bader_charge_e": 1.1, "gap_on_a_mesh_that_misses_the_band_edges_eV": 0.84}}, {"height_ang": -3.47, "r2SCAN": {"without_the_guest": {"stacking": "cubic", "neighbours_ang": "3 C at 1.882, 1 C at 1.888"}, "neighbours_ang": "1 C at 2.096, 2 C at 2.104, 1 C at 2.218", "move_off_the_site_ang": 0.35, "bader_charge_e": 1.2, "gap_on_a_mesh_that_misses_the_band_edges_eV": 0.76}}, {"height_ang": 4.09, "r2SCAN": {"without_the_guest": {"stacking": "hexagonal", "neighbours_ang": "3 C at 1.884, 1 C at 1.893"}, "neighbours_ang": "2 C at 2.103, 1 C at 2.121, 1 C at 2.423", "move_off_the_site_ang": 0.1, "bader_charge_e": 1.2, "gap_on_a_mesh_that_misses_the_band_edges_eV": 0.69}}, {"height_ang": -13.54, "role": "the reference", "stands_at_eV": 0.0, "r2SCAN": {"without_the_guest": {"stacking": "cubic", "neighbours_ang": "3 C at 1.882, 1 C at 1.888"}, "neighbours_ang": "3 C at 2.113, 1 C at 2.213", "move_off_the_site_ang": 0.35, "bader_charge_e": 1.2, "gap_on_a_mesh_that_misses_the_band_edges_eV": 0.8}}, {"height_ang": 14.16, "segregation_energy_eV": {"r2SCAN": 0.01}, "r2SCAN": {"without_the_guest": {"stacking": "hexagonal", "neighbours_ang": "3 C at 1.885, 1 C at 1.894"}, "neighbours_ang": "3 C at 2.094, 1 C at 2.270", "move_off_the_site_ang": 0.36, "bader_charge_e": 1.1, "gap_on_a_mesh_that_misses_the_band_edges_eV": 0.75}}], "relaxation_volume_at_the_reference_from_the_cell's_pressure_r2SCAN_ang3": 11.0, "clean_fault_r2SCAN": {"energy_mJ_per_m2": 15.1, "expansion_along_the_normal_ang": 0.001, "volume_for_each_site_ang3": 10.32}, "perfect_crystal_r2SCAN": {"space_group": "P6_3mc (186)", "unstrained_cell_to_which_the_indices_refer": {"a_ang": 3.076, "b_ang": 3.076, "c_ang": 10.071, "alpha": 90.0, "beta": 90.0, "gamma": 120.0}, "bulk_modulus_at_fixed_shape_and_sites_GPa": 228, "unstrained_gap_on_its_own_denser_mesh_eV": 2.61}, "structures_r2SCAN": {"about": "The atoms are those nearest the guest, in Å from it, with z along the fault's normal.", "cell_ang": [[9.228, -5.328, 0.0], [0.0, 10.655, 0.0], [-1.538, -0.888, 30.214]], "at_a_height_of_-0.95_ang": ["Te 0.000 0.000 0.000", "C -0.351 1.857 -0.873", "C 1.432 -1.233 -0.873", "C -0.362 -0.210 2.051", "C -1.828 -1.055 -0.741", "Si 1.273 2.520 -0.108", "Si 2.819 -0.157 -0.108", "Si 1.263 0.729 2.430", "Si 1.285 -2.908 -0.123", "Si -1.876 2.567 -0.123", "Si -0.292 1.663 -2.710", "Si 1.294 -1.084 -2.710", "Si -1.887 0.732 2.481", "Si -0.309 -2.000 2.481", "C 1.237 2.506 1.788", "C 2.789 -0.183 1.788", "C 2.802 1.618 -0.753", "Si -1.801 -1.039 -2.639", "Si -1.809 -2.833 -0.099", "Si -3.358 -0.151 -0.099"], "at_the_reference": ["Te 0.000 0.000 0.000", "C -0.376 -0.217 2.065", "C -0.338 1.885 -0.896", "C 1.464 -1.235 -0.896", "C -1.804 -1.042 -0.747", "Si 1.253 0.723 2.416", "Si 1.274 2.531 -0.129", "Si 2.829 -0.162 -0.129", "Si -1.864 2.572 -0.137", "Si 1.296 -2.901 -0.138", "Si -0.312 -2.001 2.474", "Si -1.890 0.731 2.474", "Si -0.285 1.673 -2.727", "Si 1.307 -1.084 -2.728", "C -0.253 -0.147 -3.276", "C 1.233 2.502 1.767", "C 2.783 -0.183 1.768", "C 2.798 1.615 -0.774", "Si -1.798 -2.828 -0.113", "Si -3.348 -0.144 -0.113", "Si -1.795 -1.037 -2.656"]}, "notes_on_the_results": {"doubts": ["The lowest form found isn't the same at every site, so a lower one may have been missed at some."]}, "run_times": ["r²SCAN relaxation of the perfect crystal, in VASP (8 atoms): 614 s on 16 vCPUs (AMD EPYC).", "r²SCAN relaxation of a fault, with single points of it and of the perfect crystal, in VASP (24 atoms): 473 s on 32 vCPUs (AMD EPYC).", "a search of a guest's sites and forms on the learned potential PET-MAD (288 atoms): 135 s on 16 vCPUs (Intel Xeon).", "r²SCAN runs of the wide cell without a guest, in VASP, 2 runs (288 atoms): 903 to 6,084 s each on 32 vCPUs (AMD EPYC).", "r²SCAN relaxation and single point of a guest at one site, in VASP, 42 runs (288 atoms): 3,031 to 12,999 s each on 32 vCPUs (AMD EPYC, Intel Xeon).", "HSE06 single points on r²SCAN's structures, in VASP, 3 runs (288 atoms): 2,508 to 2,997 s each on 32 vCPUs (AMD EPYC).", "PBEsol search for the perfect crystal's volume, in VASP (8 atoms): 41 s on 16 vCPUs (AMD EPYC).", "PBEsol single points on r²SCAN's structures, in VASP, 3 runs (288 atoms): 397 to 518 s each on 32 vCPUs (AMD EPYC)."]}